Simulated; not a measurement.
{"material": "Pm-3m FeNi₃(110) on Fm-3m HfO₂(110)", "family": "metals on semiconductors and insulators", "design": {"substrate": "HfO2 Fm-3m", "film": "FeNi3", "fit": 1}, "method": "One abrupt interface between two stoichiometric slabs in vacuum, at 0 K, with the film strained to the substrate. Indices are on the axes of each space group's standard setting. Each crystal was relaxed beforehand in r²SCAN+rVV10 in VASP. The learned potential PET-MAD ranked its faces and endings, and with D3 chose the arrangement, and but for magnetic metals and some other magnets set the film's thinning and inner displacements and each slab's far face, which DFT holds as they are. r²SCAN+rVV10 in our DFT code (PAW, 480 eV, dipole correction) relaxed up to 6 Å on each side of the interface, and the same atoms of each slab alone, for up to three pairs of endings. The values are those of the pair with the highest work of separation less the cost of its two cuts, which is the potential's less what the bare slabs gain in DFT. Band edges are those of the unstrained bulk crystals in HSE06, plus any spin–orbit shift from r²SCAN in VASP, lined up by the atoms' potentials in each slab's middle, and followed to the interface along any field there.", "check_against_measurements": {"summary": "The barriers were compared with published measurements on 249 pairs, whatever face was measured and with a pair's two barriers related by its measured gap, and were 0.45 eV off for electrons and 0.53 for holes (root mean square), with the largest misses on wide gaps. Their differences between two substrates under one metal beat predicting none, though for electrons only narrowly without the gaps of over 5 eV, but those between two metals on one substrate didn't: they were 0.44 eV off against 0.38, though 70% of those measured at 0.2 eV or more had the right sign. The works were compared with those of 62 pairs, mostly from liquid drops on ceramics or glass and then raised by 28% (the median by which the solid metals' calculated surface energies exceed their liquids' measured surface tensions), and were 0.76 J/m² too high on average, most of all on nitrides, SiC and diamond, and their differences were worse than predicting none (1.04 against 0.54 J/m²). The dipole is unchecked. Where two metals' barriers were calculated to differ by 0.65 eV or more, the measured difference was typically a third of that, so a ranking of metals is the calculation's, and may not hold in real contacts. The 25 electron barriers that were calculated at 0.6 eV or less, with 1.5 eV or more for holes, were 0.5 eV too low on average. About a fifth of the library was added after this comparison: most of its magnets, ordered alloys and semimetals, every crystal of over 24 atoms, and those with Pr, Nd or a noble gas. Eleven electron barriers with those metals, seven of them Cr's, were then 0.77 eV off, or 0.43 without Cr on BN, which was 2.2 eV too low. Three more were stopped unfinished.", "properties": {"electron barrier": {"bar": "missed, with an error in a change of substrate of 0.63 eV, against a bar of 0.40 and 1.31 for predicting no change", "least_change_taken_as_resolved": "0.65 eV"}, "hole barrier": {"bar": "missed, with an error in a change of substrate of 0.80 eV, against a bar of 0.40 and 1.71 for predicting no change", "least_change_taken_as_resolved": "0.8 eV"}}, "failed": {"a barrier's change between two metals on one substrate": "an error of 0.44 eV, against a bar of 0.40 and 0.38 for predicting no change", "work of separation": "an error in a change of 1.04 J/m², against a bar of 0.45 and 0.54 for predicting no change"}}, "known_limit": "Against measurements of liquid metals on crystals with a gap, this method's works of separation did worse than predicting no change. They are those of ideal, clean faces, and can be many times the measured ones, above all on diamond, SiC and nitrides. Our DFT code often warns that a k-mesh, which is shifted off Γ, lacks the crystal's symmetry. For 107 bulk crystals with that warning, the HSE06 gaps were within 0.1 eV of VASP's. Its effect on the slabs is untested.", "warnings": ["Nothing tests how far the two crystals would react in time, or whether this interface could be grown. Other faces, endings or oxygen contents can give very different values."], "substrate": {"formula": "HfO2", "space_group": "Fm-3m", "lattice_lengths_A": [5.038, 5.038, 5.038], "face": "(110)", "cells_in_the_ending": 1, "outer_planes_before_relaxing": "HfO₂, HfO₂ at 1.8 Å", "on_the_relaxed_bare_face": "each element's outermost atom lies at a depth of 0.0 Å for O and 0.3 Å for Hf", "hse06_gap_eV": 5.43, "r2scan_rvv10_gap_without_spin_orbit_coupling_eV": 4.29, "spin_orbit_coupling_included": true, "bare_ionisation_energy_eV": 6.61, "bare_electron_affinity_eV": 1.18}, "film": {"formula": "FeNi3", "space_group": "Pm-3m", "lattice_lengths_A": [3.505, 3.505, 3.505], "face": "(110)", "cells_in_the_ending": 1, "outer_planes_before_relaxing": "Ni₂, FeNi at 1.2 Å, Ni₂ at 2.5 Å", "on_the_relaxed_bare_face": "each element's outermost atom lies at a depth of 0.0 Å for Ni and 1.1 Å for Fe", "note": "The lattice lengths are the unstrained crystal's, and the bare levels the strained film's.", "bare_work_function_eV": 4.35}, "fit": "1 cell of FeNi₃(110) on 1 of HfO₂(110), with [001] along [1-10], in 17.9 Å² and 53 atoms; the film is strained by +1.7% and +1.7% in the plane and −1.8% along its normal", "values": {"electron_barrier_eV": 2.11, "hole_barrier_eV": 3.32, "work_of_separation_J_per_m2": 2.68, "shortest_distance_across_A": 1.93, "interface_dipole_eV": 1.06}, "standard_errors": {"work_of_separation_J_per_m2": 0.05, "electron_barrier_eV": 0.17, "hole_barrier_eV": 0.17, "interface_dipole_eV": 0.04}, "definitions": {"electron_barrier_eV": "The substrate's conduction edge less the Fermi level.", "hole_barrier_eV": "The Fermi level less the substrate's valence edge.", "work_of_separation_J_per_m2": "The energy to part the interface into two relaxed slabs, with the film still strained.", "shortest_distance_across_A": "The shortest distance between an atom of the substrate and one of the film.", "interface_dipole_eV": "How far joining raises the film's levels against the substrate's, from where a common vacuum level puts them.", "standard_errors": "Rough allowances for tied endings, a field in a slab, charge in r²SCAN's bands or a semimetal's gap on the k-mesh. They aren't statistical, and leave out the method's own error."}, "search": ["the learned potential PET-MAD, with D3's dispersion, relaxed 32 placings of 2 pairs of endings, and has a work of separation of 2.80 J/m² for this one", "HfO₂ ends, before relaxing and in one cell of its face, in HfO₂, HfO₂ at 1.8 Å", "FeNi₃ ends, before relaxing and in one cell of its face, in Ni₂, FeNi at 1.2 Å, Ni₂ at 2.5 Å", "the potential has no spin, and was given Cr in place of Fe", "in the search, ferromagnetic FeNi₃ kept its bulk's structure throughout"], "other_endings": ["in the same DFT with FeNi₃ ending in FeNi, Ni₂ at 1.2 Å, FeNi at 2.5 Å, which ranks 0.06 J/m² behind: electron barrier 1.78 eV, hole barrier 3.65 eV, dipole +1.13 eV and work of separation 2.58 J/m², with a bare work function of 4.09 eV for FeNi₃ and Fe–O nearest across (its joined cell's furthest atom, of O, moved 0.16 Å)", "another pair of endings ties with the first, in this ranking or in the potential's alone, so its values could have come first"], "bonding": "shortest distance across 1.93 Å (Ni–O, the film's atom first); contacts within 1.17 times their covalent radii and 0.7 Å of both atoms' shortest: Ni–O 11.1 per nm² at 1.93 Å, Fe–Hf 5.6 per nm² at 3.13 Å", "structure": {"cell_A": [[3.562, 0.0, 0.0], [0.0, 5.038, 0.0], [0.0, 0.0, 44.8]], "symbols": "Hf O O Hf O O Hf O O Hf O O Hf O O Hf O O Hf O O Hf O O Hf O O Hf O O Hf O O Fe Ni Ni Ni Fe Ni Ni Ni Fe Ni Ni Ni Fe Ni Ni Ni Fe Ni Ni Ni", "substrate_atoms": 33, "positions_from_the_learned_potential_A": [[0.0, 5.03, 7.29], [1.78, 1.21, 7.04], [1.78, 3.82, 7.04], [1.78, 2.52, 8.69], [0.0, 3.76, 8.86], [0.0, 1.26, 8.86], [3.56, 0.0, 10.71], [1.78, 1.26, 10.64], [1.78, 3.78, 10.64], [1.78, 2.52, 12.43], [0.0, 3.78, 12.43], [3.56, 1.26, 12.43], [0.0, 0.0, 14.21], [1.78, 1.26, 14.21], [1.78, 3.78, 14.21], [1.78, 2.52, 15.99], [0.0, 3.78, 15.99], [0.0, 1.26, 15.99], [0.0, 0.0, 17.77], [1.78, 1.26, 17.77], [1.78, 3.78, 17.77], [1.78, 2.52, 19.55], [0.0, 3.78, 19.55], [0.0, 1.26, 19.55], [3.56, 5.03, 21.28], [1.78, 1.21, 21.36], [1.78, 3.73, 21.35], [1.78, 2.52, 23.15], [3.56, 3.81, 23.12], [0.0, 1.3, 23.14], [3.56, 0.01, 24.79], [1.78, 1.23, 24.92], [1.78, 3.78, 24.92], [3.56, 5.02, 37.76], [3.56, 2.51, 37.76], [1.78, 3.77, 36.55], [1.78, 1.25, 36.55], [3.56, 2.51, 35.33], [3.56, 5.02, 35.33], [1.78, 1.25, 34.12], [1.78, 3.77, 34.12], [3.56, 5.02, 32.9], [3.56, 2.51, 32.9], [1.78, 3.77, 31.68], [1.78, 1.25, 31.68], [3.56, 2.51, 30.47], [3.56, 5.02, 30.47], [1.78, 1.25, 29.25], [1.78, 3.77, 29.25], [3.56, 5.02, 28.03], [3.56, 2.51, 28.03], [1.78, 3.77, 26.82], [1.78, 1.25, 26.82]], "relaxed_positions_A": [[0.0, 5.03, 7.29], [1.78, 1.21, 7.04], [1.78, 3.82, 7.04], [1.78, 2.52, 8.69], [0.0, 3.76, 8.86], [0.0, 1.26, 8.86], [3.56, 0.0, 10.71], [1.78, 1.26, 10.64], [1.78, 3.78, 10.64], [1.78, 2.52, 12.43], [0.0, 3.78, 12.43], [3.56, 1.26, 12.43], [0.0, 0.0, 14.21], [1.78, 1.26, 14.21], [1.78, 3.78, 14.21], [1.78, 2.52, 15.99], [0.0, 3.78, 15.99], [0.0, 1.26, 15.99], [0.0, 0.0, 17.77], [1.78, 1.26, 17.77], [1.78, 3.78, 17.77], [1.78, 2.52, 19.55], [0.0, 3.78, 19.55], [0.0, 1.26, 19.55], [3.56, 5.03, 21.31], [1.78, 1.19, 21.34], [1.78, 3.71, 21.34], [1.78, 2.53, 23.19], [3.56, 3.82, 23.12], [0.0, 1.31, 23.13], [3.56, 0.01, 24.81], [1.78, 1.23, 24.9], [1.78, 3.77, 24.9], [3.56, 5.02, 37.76], [3.56, 2.5, 37.76], [1.78, 3.76, 36.54], [1.78, 1.24, 36.54], [3.56, 2.5, 35.32], [3.56, 5.02, 35.32], [1.78, 1.24, 34.11], [1.78, 3.76, 34.11], [3.56, 5.02, 32.89], [3.56, 2.5, 32.89], [1.78, 3.76, 31.66], [1.78, 1.24, 31.66], [3.56, 2.5, 30.42], [3.56, 5.02, 30.44], [1.78, 1.24, 29.22], [1.78, 3.77, 29.22], [3.56, 5.02, 27.94], [3.56, 2.5, 28.02], [1.78, 3.74, 26.83], [1.78, 1.26, 26.84]], "largest_force_eV_per_A": 0.016}, "run_times": ["structure search with the learned potential PET-MAD and D3 (53 atoms): 121 s on 16 vCPUs (AMD EPYC).", "r²SCAN+rVV10 potentials and edges of a bulk crystal in our DFT code (3 atoms): 7 s on 16 vCPUs (Intel Xeon).", "HSE06 band edges of a bulk crystal in our DFT code (3 atoms): 8 s on 16 vCPUs (Intel Xeon).", "r²SCAN+rVV10 relaxation of a slab in our DFT code, 5 runs (20 to 53 atoms): 61 to 1,120 s each on 16 vCPUs (AMD EPYC, Intel Xeon).", "r²SCAN+rVV10 single point of a slab in our DFT code, 5 runs (20 to 53 atoms): 40 to 340 s each on 16 vCPUs (AMD EPYC, Intel Xeon)."]}